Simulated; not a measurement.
{"formula": "BaSbTe2F", "space_group": "P4/nmm", "property": "Bader charges", "method": {"name": "r²SCAN+rVV10, with Bader's analysis of the density", "program": "our DFT code", "known_error": "In our tests on over 100 crystals, our DFT code's and VASP's mean charges of an element differed by 0.01 e in the median, and by about 0.3 e at most, in perchlorates, where our DFT code's match a calculation with all the electrons."}, "notes": ["Sites are numbered by element in the order of the structure's list, and are given only where an element's atoms differ by 0.05 e or more.", "A Bader charge is not an oxidation state: in a salt it's usually smaller, and in an alloy it also counts how the atoms share the space.", "Our own script averages the atoms' charges, and gives any maximum of the density on a bond between two like atoms of a non-metal or metalloid to those atoms.", "The values leave out spin–orbit coupling.", "The remaining notes are on the crystal's structure and ground state.", "The ground state's two gaps alone don't show whether spin–orbit coupling has inverted the bands.", "Without spin–orbit coupling, a narrow gap in r²SCAN+rVV10 of a compound of Sb, Te, Hg or Tl can be too wide as well as too narrow.", "With spin–orbit coupling a gap in r²SCAN+rVV10 is usually too narrow, unless the bands are inverted, so it needn't be nearer the real one than the gap without."], "values": {"mean_charges_e": {"Ba": 1.56, "Sb": 0.61, "Te": -0.66, "F": -0.86}, "charges_of_unlike_sites_e": {"Te1": -0.43, "Te2": -0.88}, "mean_basin_volumes_Å3": {"Ba": 25.1, "Sb": 27.3, "Te": 42.1, "F": 14.9}}, "structure": {"origin_choice": 2, "cell": {"a": 4.387, "c": 15.736}, "sites": [["Ba", "2c", 0.25, 0.25, 0.0946], ["Sb", "2c", 0.25, 0.25, 0.6269], ["Te", "2c", 0.25, 0.25, 0.3991], ["Te", "2c", 0.25, 0.25, 0.8018], ["F", "2a", 0.75, 0.25, 0]], "relaxed_in": "r²SCAN+rVV10", "starting_structure": "a guess, made by putting other elements into a structure that a learned potential had relaxed, and scaling its cell"}, "ground_state": {"method": "r²SCAN+rVV10", "program": "our DFT code", "energy_above_hull_meV_per_atom": 39, "magnetic_order": "none"}, "run_times": {"this_property": ["Our DFT code, r²SCAN+rVV10 single point with Bader charges (10 atoms, 144 k-points): 28 s on 4 vCPUs (AMD EPYC)."]}}